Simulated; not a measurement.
{"material": "P-3m1 MgO₂H₂(0001) on R-3m KPrS₂(0001)", "family": "junctions of semiconductors and insulators", "design": {"substrate": "KPrS2", "film": "MgO2H2", "fit": 1}, "method": "One abrupt interface between two stoichiometric slabs in vacuum, at 0 K, with the film strained to the substrate. Indices are on the axes of each space group's standard setting. Each crystal was relaxed beforehand in r²SCAN+rVV10 in VASP. The learned potential PET-MAD ranked its faces and endings, and with D3 chose the arrangement, and but for magnetic metals and some other magnets set the film's thinning and inner displacements and each slab's far face, which DFT holds as they are. r²SCAN+rVV10 in our DFT code (PAW, 480 eV, dipole correction) relaxed up to 6 Å on each side of the interface, and the same atoms of each slab alone, for up to three pairs of endings. The values are those of the pair with the highest work of separation less the cost of its two cuts, which is the potential's less what the bare slabs gain in DFT. Band edges are those of the unstrained bulk crystals in HSE06, plus any spin–orbit shift from r²SCAN in VASP, lined up by the atoms' potentials in each slab's middle, and followed to the interface along any field there.", "check_against_measurements": {"summary": "The valence offsets were compared with published measurements on 103 pairs, whatever face was measured, and the conduction offsets on 40, many of them derived from measured gaps. They were 0.91 and 0.93 eV off (root mean square). Half of the valence offsets were within 0.38 eV, but 19 missed by over 1 eV, and the worst by 3.9 eV. Sorted afterwards, those with a face that is said to be made neutral by a partly filled plane, or with a warning of a field, did no better than predicting no change, and those with a gap of over 6 eV were about 1.2 eV off. The work and the dipole are unchecked. About a fifth of the library was added after this comparison: most of its magnets, ordered alloys and semimetals, every crystal of over 24 atoms, and those with Pr, Nd or a noble gas.", "properties": {"valence offset": {"bar": "missed, with a mean error in a change of 0.92 eV, against a bar of 0.35 and 1.76 for predicting no change", "least_change_taken_as_resolved": "0.95 eV"}, "conduction offset": {"bar": "missed, with a mean error in a change of 0.70 eV, against a bar of 0.35 and 1.42 for predicting no change", "least_change_taken_as_resolved": "0.95 eV"}}}, "warnings": ["The 4f electrons of Pr are held in the core, as for a trivalent atom, by pslibrary's PAW files with an added f projector that was set by agreement with VASP.", "In real KPrS₂, 4f levels can lie inside this gap, which may then be narrower, and neither code has them.", "Nothing tests how far the two crystals would react in time, or whether this interface could be grown. Other faces, endings or oxygen contents can give very different values."], "caution": "Some of these results are doubtful; see the notes after them.", "substrate": {"formula": "KPrS2", "space_group": "R-3m", "lattice_lengths_A": [4.207, 4.207, 21.896], "face": "(0001)", "cells_in_the_ending": 2, "outer_planes_before_relaxing": "K, S₂ at 2.1 Å", "on_the_relaxed_bare_face": "each element's outermost atom lies at a depth of 0.0 Å for K, 1.7 Å for S and 3.3 Å for Pr", "hse06_gap_eV": 3.08, "r2scan_rvv10_gap_without_spin_orbit_coupling_eV": 2.54, "spin_orbit_coupling_included": true, "bare_ionisation_energy_eV": 2.84, "bare_electron_affinity_eV": -0.23}, "film": {"formula": "MgO2H2", "space_group": "P-3m1", "lattice_lengths_A": [3.12, 3.12, 4.574], "face": "(0001)", "cells_in_the_ending": 1, "outer_planes_before_relaxing": "H, O at 1.0 Å, Mg at 2.0 Å", "on_the_relaxed_bare_face": "each element's outermost atom lies at a depth of 0.0 Å for H, 1.0 Å for O and 2.0 Å for Mg", "note": "The lattice lengths are the unstrained crystal's, and the bare levels the strained film's.", "hse06_gap_eV": 6.54, "r2scan_rvv10_gap_without_spin_orbit_coupling_eV": 5.34, "spin_orbit_coupling_included": false, "bare_ionisation_energy_eV": 5.58, "bare_electron_affinity_eV": -0.96}, "fit": "7 cells of MgO₂H₂(0001) on 4 of KPrS₂(0001), with [1-540] along [2-1-10], in 61.3 Å² and 188 atoms; the film is strained by +1.9% and +1.9% in the plane and −0.5% along its normal", "values": {"valence_offset_eV": -2.9, "conduction_offset_eV": 0.57, "work_of_separation_J_per_m2": 0.37, "shortest_distance_across_A": 2.41, "interface_dipole_eV": -0.16, "alignment": "straddling (type I), with the lower conduction edge in KPrS₂ and the higher valence edge in KPrS₂"}, "standard_errors": {}, "definitions": {"valence_offset_eV": "The film's valence edge less the substrate's.", "conduction_offset_eV": "The film's conduction edge less the substrate's.", "work_of_separation_J_per_m2": "The energy to part the interface into two relaxed slabs, with the film still strained.", "shortest_distance_across_A": "The shortest distance between an atom of the substrate and one of the film.", "interface_dipole_eV": "How far joining raises the film's levels against the substrate's, from where a common vacuum level puts them."}, "search": ["the learned potential PET-MAD, with D3's dispersion, relaxed 32 placings, and has a work of separation of 0.37 J/m² for this one", "KPrS₂(0001) is made neutral by a partly filled outer plane, and ends, before relaxing and in 2 cells of its face, in K, S₂ at 2.1 Å", "MgO₂H₂ ends, before relaxing and in one cell of its face, in H, O at 1.0 Å, Mg at 2.0 Å", "the potential has no spin, and was given La in place of Pr"], "other_endings": [], "bonding": "shortest distance across 2.41 Å (H–K, the film's atom first); contacts within 1.17 times their covalent radii and 0.7 Å of both atoms' shortest: H–K 8.2 per nm² at 2.41–2.65 Å, O–K 8.2 per nm² at 2.66–3.09 Å", "structure": {"cell_A": [[4.207, 7.287, 0.0], [-8.415, 0.0, 0.0], [0.0, 0.0, 53.76]], "symbols": "K S S Pr Pr S S K K S S Pr Pr S S K K S S Pr Pr S S K K S S Pr Pr S S K K S S Pr Pr S S K K S S Pr Pr S S K H O Mg O H H O Mg O H H O Mg O H H O Mg O H H O Mg O H H O Mg O H H O Mg O H H O Mg O H H O Mg O H H O Mg O H H O Mg O H H O Mg O H H O Mg O H H O Mg O H H O Mg O H H O Mg O H H O Mg O H H O Mg O H H O Mg O H H O Mg O H H O Mg O H H O Mg O H H O Mg O H H O Mg O H H O Mg O H H O Mg O H H O Mg O H H O Mg O H", "substrate_atoms": 48, "positions_from_the_learned_potential_A": [[-2.11, 3.67, 6.84], [-4.21, 2.46, 8.61], [-2.11, 6.05, 8.67], [-2.11, 1.2, 10.16], [-0.01, 4.88, 10.25], [-4.21, 0.03, 11.78], [-2.11, 3.61, 11.78], [-0.0, 2.43, 13.85], [-2.1, 6.07, 13.85], [-2.1, 1.21, 15.95], [-4.21, 4.86, 15.95], [-0.0, 7.29, 17.5], [-2.1, 3.64, 17.5], [-2.1, 6.07, 19.04], [-0.0, 2.43, 19.04], [-2.1, 1.21, 21.15], [-0.0, 4.86, 21.15], [-0.0, 7.28, 23.18], [-2.1, 3.64, 23.19], [-2.1, 6.08, 24.77], [0.0, 2.41, 24.77], [0.03, 4.86, 26.34], [-2.12, 1.25, 26.35], [-2.12, 3.78, 28.06], [2.1, 3.67, 6.84], [-0.0, 2.46, 8.61], [2.1, 6.05, 8.67], [-6.31, 1.2, 10.16], [-4.21, 4.88, 10.25], [-0.0, 0.03, 11.78], [-6.31, 3.61, 11.78], [-4.21, 2.43, 13.85], [2.1, 6.07, 13.85], [-6.31, 1.21, 15.95], [0.0, 4.86, 15.95], [4.21, 7.29, 17.5], [2.1, 3.64, 17.5], [2.1, 6.07, 19.04], [-4.21, 2.43, 19.04], [-6.31, 1.21, 21.15], [-4.21, 4.86, 21.15], [-4.21, 7.28, 23.19], [2.1, 3.66, 23.21], [2.1, 6.11, 24.8], [-4.21, 2.41, 24.75], [-4.23, 4.88, 26.3], [-6.3, 1.17, 26.3], [-6.27, 3.51, 28.03], [-2.8, 1.13, 46.92], [-2.8, 1.14, 45.96], [-1.6, 2.53, 44.95], [-1.0, 0.79, 43.92], [-1.0, 0.79, 42.96], [-2.8, 1.14, 42.34], [-2.8, 1.14, 41.37], [-1.6, 2.53, 40.35], [-1.0, 0.79, 39.33], [-1.0, 0.79, 38.36], [-2.8, 1.14, 37.79], [-2.8, 1.14, 36.83], [-1.6, 2.53, 35.8], [-1.0, 0.79, 34.78], [-0.98, 0.78, 33.82], [-2.75, 1.14, 33.23], [-2.79, 1.14, 32.27], [-1.6, 2.49, 31.17], [-1.0, 0.78, 30.17], [-1.03, 0.76, 29.21], [-5.8, 0.09, 46.92], [-5.81, 0.1, 45.96], [-4.61, 1.49, 44.95], [0.2, 7.04, 43.92], [0.2, 7.04, 42.96], [-5.81, 0.1, 42.34], [-5.81, 0.1, 41.37], [-4.61, 1.49, 40.35], [0.2, 7.04, 39.33], [0.2, 7.04, 38.36], [-5.81, 0.1, 37.79], [-5.81, 0.1, 36.83], [-4.61, 1.49, 35.8], [0.2, 7.04, 34.78], [0.2, 7.06, 33.82], [-5.83, 0.03, 33.23], [-5.82, 0.07, 32.27], [-4.62, 1.46, 31.29], [0.2, 7.05, 30.21], [0.22, 7.06, 29.24], [0.81, 5.3, 46.92], [0.8, 5.3, 45.96], [2.0, 6.69, 44.95], [2.61, 4.96, 43.92], [2.6, 4.96, 42.96], [0.8, 5.3, 42.34], [0.8, 5.3, 41.37], [2.0, 6.69, 40.35], [2.6, 4.96, 39.33], [2.61, 4.96, 38.36], [0.8, 5.3, 37.79], [0.8, 5.3, 36.83], [2.0, 6.69, 35.8], [2.6, 4.96, 34.78], [2.6, 5.02, 33.82], [0.81, 5.32, 33.2], [0.81, 5.31, 32.24], [2.0, 6.71, 31.24], [2.63, 5.02, 30.16], [2.83, 5.47, 29.33], [-4.6, 6.34, 46.92], [-4.61, 6.34, 45.96], [-7.61, 0.45, 44.95], [-2.8, 6.0, 43.92], [-2.81, 6.0, 42.96], [-4.61, 6.34, 42.34], [-4.61, 6.34, 41.37], [-7.61, 0.45, 40.35], [-2.81, 6.0, 39.33], [-2.8, 6.0, 38.36], [-4.61, 6.34, 37.79], [-4.61, 6.34, 36.83], [-7.61, 0.45, 35.8], [-2.81, 6.0, 34.78], [-2.8, 5.96, 33.82], [-4.55, 6.35, 33.21], [-4.59, 6.34, 32.25], [-7.62, 0.44, 31.22], [-2.8, 5.99, 30.14], [-2.88, 6.21, 29.2], [-2.2, 4.25, 46.92], [-2.2, 4.26, 45.96], [-1.0, 5.65, 44.95], [-0.4, 3.92, 43.92], [-0.4, 3.92, 42.96], [-2.2, 4.26, 42.34], [-2.2, 4.26, 41.37], [-1.0, 5.65, 40.35], [-0.4, 3.92, 39.33], [-0.4, 3.92, 38.36], [-2.2, 4.26, 37.79], [-2.2, 4.26, 36.83], [-1.0, 5.65, 35.8], [-0.4, 3.92, 34.78], [-0.4, 3.95, 33.82], [-2.23, 4.19, 33.1], [-2.2, 4.24, 32.14], [-1.0, 5.67, 31.19], [-0.33, 3.96, 30.13], [-0.08, 4.32, 29.27], [0.21, 2.17, 46.92], [0.2, 2.18, 45.96], [1.4, 3.57, 44.95], [-6.41, 1.83, 43.92], [-6.41, 1.83, 42.96], [0.2, 2.18, 42.34], [0.2, 2.18, 41.37], [1.4, 3.57, 40.35], [-6.41, 1.84, 39.33], [-6.41, 1.83, 38.36], [0.2, 2.18, 37.79], [0.2, 2.18, 36.83], [1.4, 3.57, 35.8], [-6.41, 1.84, 34.78], [-6.41, 1.81, 33.82], [0.18, 2.22, 33.16], [0.19, 2.2, 32.2], [1.4, 3.58, 31.22], [-6.39, 1.79, 30.19], [-6.37, 1.39, 29.31], [-5.2, 3.21, 46.92], [-5.21, 3.22, 45.96], [-4.01, 4.61, 44.95], [-3.41, 2.87, 43.92], [-3.41, 2.87, 42.96], [-5.21, 3.22, 42.34], [-5.21, 3.22, 41.37], [-4.01, 4.61, 40.35], [-3.41, 2.88, 39.33], [-3.41, 2.88, 38.36], [-5.21, 3.22, 37.79], [-5.21, 3.22, 36.83], [-4.01, 4.61, 35.8], [-3.41, 2.88, 34.78], [-3.45, 2.84, 33.82], [-5.26, 3.3, 33.16], [-5.22, 3.24, 32.2], [-4.01, 4.61, 31.17], [-3.43, 2.8, 30.16], [-3.6, 2.33, 29.34]], "relaxed_positions_A": [[-2.11, 3.67, 6.84], [-4.21, 2.46, 8.61], [-2.11, 6.05, 8.67], [-2.11, 1.2, 10.16], [-0.01, 4.88, 10.25], [-4.21, 0.03, 11.78], [-2.11, 3.61, 11.78], [0.0, 2.43, 13.85], [-2.1, 6.07, 13.85], [-2.1, 1.21, 15.95], [-4.21, 4.86, 15.95], [0.0, 7.29, 17.5], [-2.1, 3.64, 17.5], [-2.1, 6.07, 19.04], [0.0, 2.43, 19.04], [-2.1, 1.21, 21.15], [0.0, 4.86, 21.15], [-0.0, 7.28, 23.23], [-2.1, 3.64, 23.24], [-2.11, 6.09, 24.78], [-0.0, 2.4, 24.79], [0.02, 4.87, 26.35], [-2.12, 1.25, 26.38], [-2.14, 3.8, 28.07], [2.1, 3.67, 6.84], [-0.0, 2.46, 8.61], [2.1, 6.05, 8.67], [-6.31, 1.2, 10.16], [-4.21, 4.88, 10.25], [-0.0, 0.03, 11.78], [-6.31, 3.61, 11.78], [-4.21, 2.43, 13.85], [2.1, 6.07, 13.85], [-6.31, 1.21, 15.95], [0.0, 4.86, 15.95], [4.21, 7.29, 17.5], [2.1, 3.64, 17.5], [2.1, 6.07, 19.04], [-4.21, 2.43, 19.04], [-6.31, 1.21, 21.15], [-4.21, 4.86, 21.15], [-4.21, 7.29, 23.24], [2.09, 3.66, 23.26], [2.1, 6.12, 24.82], [-4.21, 2.41, 24.77], [-4.23, 4.88, 26.31], [-6.3, 1.16, 26.33], [-6.29, 3.52, 28.03], [-2.8, 1.13, 46.9], [-2.8, 1.14, 45.95], [-1.6, 2.52, 44.94], [-1.0, 0.79, 43.91], [-1.0, 0.79, 42.95], [-2.8, 1.14, 42.33], [-2.8, 1.14, 41.36], [-1.6, 2.53, 40.34], [-1.0, 0.79, 39.31], [-1.0, 0.79, 38.35], [-2.8, 1.14, 37.78], [-2.8, 1.14, 36.81], [-1.6, 2.53, 35.79], [-1.0, 0.79, 34.76], [-0.97, 0.78, 33.8], [-2.74, 1.14, 33.23], [-2.79, 1.14, 32.27], [-1.6, 2.49, 31.16], [-1.0, 0.78, 30.17], [-1.04, 0.77, 29.21], [-5.8, 0.09, 46.9], [-5.81, 0.1, 45.95], [-4.6, 1.48, 44.94], [0.2, 7.04, 43.91], [0.2, 7.04, 42.95], [-5.81, 0.09, 42.33], [-5.8, 0.1, 41.36], [-4.6, 1.48, 40.34], [0.2, 7.04, 39.31], [0.2, 7.04, 38.35], [-5.81, 0.09, 37.78], [-5.8, 0.1, 36.81], [-4.6, 1.48, 35.79], [0.2, 7.04, 34.76], [0.21, 7.06, 33.8], [-5.82, 0.03, 33.23], [-5.82, 0.07, 32.27], [-4.62, 1.46, 31.27], [0.21, 7.06, 30.2], [0.22, 7.07, 29.24], [0.81, 5.29, 46.9], [0.81, 5.3, 45.95], [2.01, 6.69, 44.94], [2.61, 4.95, 43.91], [2.61, 4.95, 42.95], [0.81, 5.3, 42.33], [0.81, 5.3, 41.36], [2.01, 6.69, 40.34], [2.61, 4.96, 39.31], [2.61, 4.95, 38.35], [0.81, 5.3, 37.78], [0.81, 5.3, 36.81], [2.01, 6.69, 35.79], [2.61, 4.96, 34.76], [2.61, 5.01, 33.8], [0.81, 5.32, 33.2], [0.81, 5.3, 32.24], [2.0, 6.71, 31.23], [2.64, 5.02, 30.17], [2.84, 5.45, 29.33], [-4.6, 6.33, 46.9], [-4.6, 6.34, 45.95], [-7.61, 0.44, 44.94], [-2.8, 5.99, 43.91], [-2.8, 5.99, 42.95], [-4.6, 6.34, 42.33], [-4.6, 6.34, 41.36], [-7.61, 0.44, 40.34], [-2.8, 6.0, 39.31], [-2.8, 6.0, 38.35], [-4.6, 6.34, 37.78], [-4.6, 6.34, 36.81], [-7.61, 0.44, 35.79], [-2.8, 6.0, 34.76], [-2.79, 5.96, 33.8], [-4.56, 6.35, 33.21], [-4.59, 6.35, 32.25], [-7.62, 0.44, 31.21], [-2.8, 5.99, 30.14], [-2.89, 6.21, 29.2], [-2.19, 4.25, 46.9], [-2.2, 4.26, 45.95], [-1.0, 5.65, 44.94], [-0.4, 3.91, 43.91], [-0.4, 3.91, 42.95], [-2.2, 4.26, 42.33], [-2.2, 4.26, 41.36], [-1.0, 5.65, 40.34], [-0.4, 3.91, 39.31], [-0.4, 3.91, 38.35], [-2.2, 4.26, 37.78], [-2.2, 4.26, 36.81], [-1.0, 5.65, 35.79], [-0.4, 3.91, 34.76], [-0.39, 3.95, 33.8], [-2.22, 4.2, 33.1], [-2.2, 4.24, 32.14], [-0.99, 5.67, 31.18], [-0.33, 3.96, 30.13], [-0.09, 4.29, 29.25], [0.21, 2.17, 46.9], [0.21, 2.18, 45.95], [1.41, 3.57, 44.94], [-6.41, 1.83, 43.91], [-6.41, 1.83, 42.95], [0.21, 2.18, 42.33], [0.21, 2.18, 41.36], [1.41, 3.57, 40.34], [-6.41, 1.83, 39.31], [-6.41, 1.83, 38.35], [0.21, 2.18, 37.78], [0.21, 2.18, 36.81], [1.41, 3.57, 35.79], [-6.41, 1.83, 34.76], [-6.4, 1.81, 33.8], [0.18, 2.22, 33.17], [0.2, 2.2, 32.2], [1.4, 3.57, 31.21], [-6.38, 1.79, 30.18], [-6.37, 1.4, 29.3], [-5.2, 3.21, 46.9], [-5.2, 3.22, 45.95], [-4.0, 4.61, 44.94], [-3.4, 2.87, 43.91], [-3.4, 2.87, 42.95], [-5.2, 3.22, 42.33], [-5.2, 3.22, 41.36], [-4.0, 4.61, 40.34], [-3.4, 2.87, 39.31], [-3.4, 2.87, 38.35], [-5.2, 3.22, 37.78], [-5.2, 3.22, 36.81], [-4.0, 4.61, 35.79], [-3.4, 2.87, 34.76], [-3.44, 2.84, 33.8], [-5.26, 3.29, 33.17], [-5.22, 3.23, 32.21], [-4.01, 4.61, 31.16], [-3.43, 2.8, 30.16], [-3.6, 2.34, 29.33]], "largest_force_eV_per_A": 0.028}, "notes_on_the_results": {"warnings": ["KPrS₂'s bare levels, and so the dipole, are those of its partly filled plane, and may be far from a real surface's. So may the line-up, where the crystals hardly bond."]}, "run_times": ["structure search with the learned potential PET-MAD and D3 (188 atoms): 517 s on 16 vCPUs (Intel Xeon).", "r²SCAN+rVV10 potentials and edges of a bulk crystal in our DFT code, 2 runs (4 to 5 atoms): 3 to 5 s each on 16 vCPUs (AMD EPYC).", "HSE06 band edges of a bulk crystal in our DFT code (4 atoms): 12 s on 16 vCPUs (AMD EPYC).", "HSE06 band edges of a bulk crystal in our DFT code (5 atoms): 7 s on 16 vCPUs (AMD EPYC).", "r²SCAN+rVV10 relaxation of a slab in our DFT code, 3 runs (48 to 188 atoms): 60 to 143 s each on 16 vCPUs (AMD EPYC, Intel Xeon).", "r²SCAN+rVV10 single point of a slab in our DFT code, 3 runs (48 to 188 atoms): 32 to 177 s each on 16 vCPUs (AMD EPYC)."]}